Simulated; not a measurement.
{"material": "P6₃/mmc Mg(10-11) on P2₁/c Mg₃P₂O₈(011)", "family": "metals on semiconductors and insulators", "design": {"substrate": "Mg3P2O8", "film": "Mg", "fit": 1}, "method": "One abrupt interface between two stoichiometric slabs in vacuum, at 0 K, with the film strained to the substrate. Indices are on the axes of each space group's standard setting. Each crystal was relaxed beforehand in r²SCAN+rVV10 in VASP. The learned potential PET-MAD ranked its faces and endings, and with D3 chose the arrangement, and but for magnetic metals and some other magnets set the film's thinning and inner displacements and each slab's far face, which DFT holds as they are. r²SCAN+rVV10 in our DFT code (PAW, 480 eV, dipole correction) relaxed up to 6 Å on each side of the interface, and the same atoms of each slab alone, for up to three pairs of endings. The values are those of the pair with the highest work of separation less the cost of its two cuts, which is the potential's less what the bare slabs gain in DFT. Band edges are those of the unstrained bulk crystals in HSE06, plus any spin–orbit shift from r²SCAN in VASP, lined up by the atoms' potentials in each slab's middle, and followed to the interface along any field there.", "check_against_measurements": {"summary": "The barriers were compared with published measurements on 249 pairs, whatever face was measured and with a pair's two barriers related by its measured gap, and were 0.45 eV off for electrons and 0.53 for holes (root mean square), with the largest misses on wide gaps. Their differences between two substrates under one metal beat predicting none, though for electrons only narrowly without the gaps of over 5 eV, but those between two metals on one substrate didn't: they were 0.44 eV off against 0.38, though 70% of those measured at 0.2 eV or more had the right sign. The works were compared with those of 62 pairs, mostly from liquid drops on ceramics or glass and then raised by 28% (the median by which the solid metals' calculated surface energies exceed their liquids' measured surface tensions), and were 0.76 J/m² too high on average, most of all on nitrides, SiC and diamond, and their differences were worse than predicting none (1.04 against 0.54 J/m²). The dipole is unchecked. Where two metals' barriers were calculated to differ by 0.65 eV or more, the measured difference was typically a third of that, so a ranking of metals is the calculation's, and may not hold in real contacts. The 25 electron barriers that were calculated at 0.6 eV or less, with 1.5 eV or more for holes, were 0.5 eV too low on average. About a fifth of the library was added after this comparison: most of its magnets, ordered alloys and semimetals, every crystal of over 24 atoms, and those with Pr, Nd or a noble gas. Eleven electron barriers with those metals, seven of them Cr's, were then 0.77 eV off, or 0.43 without Cr on BN, which was 2.2 eV too low. Three more were stopped unfinished.", "properties": {"electron barrier": {"bar": "missed, with an error in a change of substrate of 0.63 eV, against a bar of 0.40 and 1.31 for predicting no change", "least_change_taken_as_resolved": "0.65 eV"}, "hole barrier": {"bar": "missed, with an error in a change of substrate of 0.80 eV, against a bar of 0.40 and 1.71 for predicting no change", "least_change_taken_as_resolved": "0.8 eV"}}, "failed": {"a barrier's change between two metals on one substrate": "an error of 0.44 eV, against a bar of 0.40 and 0.38 for predicting no change", "work of separation": "an error in a change of 1.04 J/m², against a bar of 0.45 and 0.54 for predicting no change"}}, "known_limit": "Against measurements of liquid metals on crystals with a gap, this method's works of separation did worse than predicting no change. They are those of ideal, clean faces, and can be many times the measured ones, above all on diamond, SiC and nitrides.", "warnings": ["Only those faces of Mg₃P₂O₈ that have small cells were tried, so it may have one of lower energy.", "Nothing tests how far the two crystals would react in time, or whether this interface could be grown. Other faces, endings or oxygen contents can give very different values."], "substrate": {"formula": "Mg3P2O8", "space_group": "P2_1/c", "lattice_lengths_A": [5.07, 8.137, 8.786], "face": "(011)", "cells_in_the_ending": 1, "outer_planes_before_relaxing": "O, MgO at 1.0 Å, P at 1.3 Å, O₂ at 1.8 Å", "on_the_relaxed_bare_face": "each element's outermost atom lies at a depth of 0.0 Å for O, 0.9 Å for Mg and 1.2 Å for P", "hse06_gap_eV": 7.24, "r2scan_rvv10_gap_without_spin_orbit_coupling_eV": 5.93, "spin_orbit_coupling_included": false, "bare_ionisation_energy_eV": 9.14, "bare_electron_affinity_eV": 1.9}, "film": {"formula": "Mg", "space_group": "P6_3/mmc", "lattice_lengths_A": [3.142, 3.142, 5.236], "face": "(10-11)", "cells_in_the_ending": 1, "outer_planes_before_relaxing": "Mg, Mg at 0.4 Å, Mg at 2.4 Å, Mg at 2.8 Å", "note": "The lattice lengths are the unstrained crystal's, and the bare levels the strained film's.", "bare_work_function_eV": 3.86}, "fit": "6 cells of Mg(10-11) on 2 of Mg₃P₂O₈(011), with [1-543] along [100], in 112.3 Å² and 268 atoms; the film is strained by +3.3% and −2.3% in the plane and −0.2% along its normal", "values": {"electron_barrier_eV": 1.78, "hole_barrier_eV": 5.47, "work_of_separation_J_per_m2": 0.54, "shortest_distance_across_A": 1.97, "interface_dipole_eV": 0.19}, "standard_errors": {}, "definitions": {"electron_barrier_eV": "The substrate's conduction edge less the Fermi level.", "hole_barrier_eV": "The Fermi level less the substrate's valence edge.", "work_of_separation_J_per_m2": "The energy to part the interface into two relaxed slabs, with the film still strained.", "shortest_distance_across_A": "The shortest distance between an atom of the substrate and one of the film.", "interface_dipole_eV": "How far joining raises the film's levels against the substrate's, from where a common vacuum level puts them."}, "search": ["the learned potential PET-MAD, with D3's dispersion, relaxed 32 placings, and has a work of separation of 0.60 J/m² for this one", "Mg₃P₂O₈ ends, before relaxing and in one cell of its face, in O, MgO at 1.0 Å, P at 1.3 Å, O₂ at 1.8 Å", "Mg ends, before relaxing and in one cell of its face, in Mg, Mg at 0.4 Å, Mg at 2.4 Å, Mg at 2.8 Å"], "other_endings": [], "bonding": "shortest distance across 1.97 Å (Mg–O, the film's atom first); contacts within 1.17 times their covalent radii and 0.7 Å of both atoms' shortest: Mg–O 5.3 per nm² at 1.97–2.21 Å, Mg–Mg 1.8 per nm² at 3.19–3.26 Å", "structure": {"cell_A": [[-10.14, 0.0, 0.0], [-4.549, -11.078, 0.0], [0.0, 0.0, 48.0]], "symbols": "O Mg O P O O Mg O O O O P Mg Mg P O O O O Mg O O O P O Mg Mg O P O O O Mg O O O O P Mg Mg P O O O O Mg O O O P O Mg Mg O P O O O Mg O O O O P Mg Mg P O O O O Mg O O O P O Mg Mg O P O O O Mg O O O O P Mg Mg P O O O O Mg O O P O Mg O O Mg O P O O Mg O O O O P Mg Mg P O O O O Mg O O O P O Mg Mg O P O O O Mg O O O O P Mg Mg P O O O O Mg O O O P O Mg Mg O P O O O Mg O O O O P Mg Mg P O O O O Mg O O O P O Mg Mg O P O O O Mg O O O O P Mg Mg P O O O O Mg O O P O Mg O Mg Mg Mg Mg Mg Mg Mg Mg Mg Mg Mg Mg Mg Mg Mg Mg Mg Mg Mg Mg Mg Mg Mg Mg Mg Mg Mg Mg Mg Mg Mg Mg Mg Mg Mg Mg Mg Mg Mg Mg Mg Mg Mg Mg Mg Mg Mg Mg Mg Mg Mg Mg Mg Mg Mg Mg Mg Mg Mg Mg", "substrate_atoms": 208, "positions_from_the_learned_potential_A": [[-8.55, -7.84, 6.76], [-5.07, -8.48, 7.69], [-8.05, -5.51, 7.71], [-8.03, -7.02, 7.94], [-6.58, -7.43, 8.33], [-5.27, -10.2, 8.49], [-8.71, -4.2, 8.86], [-9.0, -7.41, 9.11], [-5.42, -4.86, 9.55], [-9.83, -2.54, 9.55], [-7.26, -3.06, 9.58], [-5.25, -10.28, 10.01], [-5.6, -6.91, 10.11], [-8.37, -1.38, 10.28], [-5.87, -3.48, 10.07], [-8.9, -10.67, 10.5], [-6.79, -0.23, 10.56], [-5.73, -8.96, 10.68], [-7.19, -6.25, 11.23], [-7.43, -9.72, 11.45], [-5.9, -3.51, 11.62], [-9.63, -6.29, 11.91], [-8.53, -1.79, 12.22], [-8.21, -6.69, 12.29], [-8.18, -8.22, 12.48], [-6.04, -5.25, 12.66], [-5.15, -2.46, 13.09], [-7.54, -10.6, 13.28], [-8.04, -1.04, 13.48], [-7.71, -5.99, 13.58], [-6.63, -1.45, 13.88], [-5.27, -4.16, 14.11], [-8.31, -9.1, 14.27], [-9.07, -1.46, 14.54], [-4.91, -9.93, 15.06], [-9.46, -7.57, 15.16], [-6.83, -8.23, 15.22], [-5.24, -4.24, 15.64], [-5.59, -0.88, 15.65], [-7.87, -6.42, 15.65], [-5.42, -8.59, 15.66], [-8.9, -4.6, 16.08], [-6.27, -5.27, 16.14], [-5.75, -2.9, 16.24], [-7.19, -0.29, 16.76], [-7.42, -3.73, 17.03], [-5.39, -8.67, 17.19], [-9.63, -0.31, 17.42], [-8.02, -6.84, 17.72], [-8.21, -0.71, 17.82], [-8.19, -2.24, 18.02], [-5.51, -10.37, 18.21], [-9.7, -7.56, 18.61], [-7.54, -4.62, 18.8], [-7.52, -6.14, 19.0], [-7.71, -0.01, 19.1], [-6.1, -6.55, 19.4], [-4.75, -9.26, 19.63], [-8.31, -3.12, 19.79], [-8.55, -6.56, 20.06], [-4.91, -3.95, 20.58], [-9.46, -1.59, 20.68], [-6.83, -2.25, 20.74], [-4.72, -9.34, 21.16], [-5.07, -5.98, 21.17], [-7.87, -0.44, 21.17], [-5.42, -2.61, 21.18], [-8.38, -9.7, 21.6], [-5.75, -10.37, 21.66], [-5.23, -8.0, 21.76], [-6.66, -5.39, 22.28], [-6.9, -8.83, 22.55], [-5.39, -2.69, 22.71], [-9.11, -5.41, 22.94], [-8.02, -0.87, 23.24], [-7.69, -5.81, 23.34], [-7.67, -7.34, 23.54], [-5.51, -4.39, 23.74], [-9.69, -1.62, 24.13], [-7.03, -9.72, 24.36], [-7.52, -0.17, 24.52], [-7.19, -5.08, 24.61], [-6.1, -0.57, 24.9], [-9.84, -3.33, 25.25], [-7.82, -8.21, 25.33], [-8.53, -0.62, 25.6], [-9.53, -8.96, 26.11], [-8.98, -6.6, 26.15], [-6.36, -7.3, 26.38], [-9.86, -3.4, 26.79], [-5.1, -0.01, 26.61], [-7.41, -5.44, 26.52], [-4.95, -7.65, 26.86], [-8.45, -3.79, 27.29], [-5.84, -4.43, 27.27], [-5.3, -2.07, 27.38], [-6.11, -10.59, 27.73], [-6.93, -2.99, 28.35], [-5.0, -7.73, 28.42], [-8.6, -10.47, 28.27], [-7.21, -10.89, 28.73], [-7.51, -1.35, 29.32], [-4.94, -9.55, 29.23], [-6.77, -10.03, 29.95], [-3.48, -7.84, 6.76], [-10.14, -8.48, 7.69], [-2.98, -5.51, 7.71], [-2.96, -7.02, 7.94], [-11.65, -7.43, 8.33], [-10.34, -10.2, 8.49], [-3.64, -4.2, 8.86], [-3.93, -7.41, 9.11], [-10.49, -4.86, 9.55], [-4.76, -2.54, 9.55], [-2.19, -3.06, 9.58], [-10.32, -10.28, 10.01], [-10.67, -6.91, 10.11], [-3.3, -1.38, 10.28], [-10.94, -3.48, 10.07], [-13.97, -10.67, 10.5], [-1.72, -0.23, 10.56], [-10.8, -8.96, 10.68], [-12.26, -6.25, 11.23], [-12.5, -9.72, 11.45], [-10.97, -3.51, 11.62], [-4.56, -6.29, 11.91], [-3.46, -1.79, 12.22], [-3.14, -6.69, 12.29], [-13.25, -8.22, 12.48], [-11.11, -5.25, 12.66], [-10.22, -2.46, 13.09], [-12.61, -10.6, 13.28], [-2.97, -1.04, 13.48], [-2.64, -5.99, 13.58], [-1.56, -1.45, 13.88], [-10.34, -4.16, 14.11], [-13.38, -9.1, 14.27], [-4.0, -1.46, 14.54], [-9.98, -9.93, 15.06], [-4.39, -7.57, 15.16], [-11.9, -8.23, 15.22], [-10.31, -4.24, 15.64], [-0.52, -0.88, 15.65], [-2.8, -6.42, 15.65], [-10.49, -8.59, 15.66], [-3.83, -4.6, 16.08], [-11.34, -5.27, 16.14], [-10.82, -2.9, 16.24], [-2.12, -0.29, 16.76], [-2.35, -3.73, 17.03], [-10.46, -8.67, 17.19], [-4.56, -0.31, 17.42], [-2.95, -6.84, 17.72], [-3.14, -0.71, 17.82], [-3.12, -2.24, 18.02], [-10.58, -10.37, 18.21], [-4.63, -7.56, 18.61], [-2.47, -4.62, 18.8], [-12.59, -6.14, 19.0], [-2.64, -0.01, 19.1], [-11.17, -6.55, 19.4], [-9.82, -9.26, 19.63], [-3.24, -3.12, 19.79], [-3.48, -6.56, 20.06], [-9.98, -3.95, 20.58], [-4.39, -1.59, 20.68], [-1.76, -2.25, 20.74], [-9.79, -9.34, 21.16], [-10.14, -5.98, 21.17], [-2.8, -0.44, 21.17], [-10.49, -2.61, 21.18], [-13.45, -9.7, 21.6], [-10.82, -10.37, 21.66], [-10.3, -8.0, 21.76], [-11.73, -5.39, 22.28], [-11.97, -8.83, 22.55], [-10.46, -2.69, 22.71], [-4.04, -5.41, 22.94], [-2.95, -0.87, 23.24], [-2.62, -5.81, 23.34], [-12.74, -7.34, 23.54], [-10.58, -4.39, 23.74], [-4.61, -1.62, 24.13], [-12.13, -9.72, 24.36], [-2.45, -0.17, 24.52], [-2.14, -5.07, 24.61], [-1.02, -0.58, 24.92], [-4.76, -3.34, 25.25], [-12.9, -8.2, 25.35], [-3.47, -0.61, 25.59], [-4.4, -8.98, 26.28], [-3.92, -6.62, 26.37], [-11.43, -7.24, 26.27], [-4.79, -3.4, 26.79], [-10.13, -0.07, 26.67], [-2.31, -5.44, 26.53], [-10.01, -7.6, 26.72], [-3.38, -3.79, 27.29], [-10.92, -4.4, 27.28], [-10.35, -2.06, 27.38], [-11.2, -10.56, 27.77], [-1.88, -2.93, 28.32], [-9.97, -7.63, 28.24], [-13.62, -10.63, 28.46], [-12.19, -10.96, 28.86], [-2.69, -1.3, 29.15], [-9.98, -9.32, 29.08], [-11.72, -10.05, 30.07], [-8.24, -7.98, 41.24], [-6.21, -5.54, 40.89], [-8.72, -6.05, 38.86], [-9.04, -9.14, 38.43], [-6.62, -5.97, 36.44], [-9.57, -7.19, 36.03], [-7.13, -3.99, 34.0], [-7.42, -7.05, 33.61], [-9.9, -7.45, 31.7], [-7.78, -5.21, 31.15], [-5.62, -9.82, 41.24], [-3.59, -7.39, 40.89], [-6.1, -7.89, 38.86], [-6.42, -10.99, 38.43], [-3.99, -7.81, 36.44], [-6.95, -9.04, 36.03], [-4.52, -5.86, 33.91], [-4.92, -8.89, 33.55], [-7.52, -9.37, 31.64], [-5.02, -6.72, 30.23], [-10.87, -6.13, 41.24], [-8.83, -3.7, 40.89], [-11.34, -4.2, 38.86], [-11.66, -7.29, 38.43], [-9.24, -4.12, 36.44], [-12.2, -5.35, 36.03], [-9.75, -2.24, 34.09], [-10.05, -5.24, 33.67], [-2.39, -5.63, 31.43], [-10.43, -3.44, 31.26], [-5.97, -2.44, 41.24], [-3.94, -0.0, 40.89], [-6.45, -0.51, 38.86], [-6.77, -3.6, 38.43], [-4.34, -0.43, 36.44], [-7.3, -1.65, 36.03], [-9.4, -9.51, 34.17], [-5.2, -1.61, 33.55], [-7.66, -2.07, 31.34], [-10.39, -10.56, 31.64], [-3.35, -4.28, 41.24], [-1.32, -1.85, 40.89], [-3.82, -2.36, 38.86], [-4.14, -5.45, 38.43], [-1.72, -2.27, 36.44], [-4.68, -3.5, 36.03], [-2.31, -0.34, 33.99], [-2.54, -3.45, 33.62], [-5.08, -3.95, 31.5], [-2.98, -1.73, 31.14], [-8.59, -0.59, 41.24], [-11.11, -9.24, 40.89], [-13.62, -9.74, 38.86], [-9.39, -1.75, 38.43], [-11.51, -9.66, 36.44], [-14.47, -10.89, 36.03], [-12.03, -7.7, 34.0], [-12.43, -10.83, 33.73], [-0.14, -0.32, 31.9], [-12.91, -8.77, 31.31]], "relaxed_positions_A": [[-8.55, -7.84, 6.76], [-5.07, -8.48, 7.69], [-8.05, -5.51, 7.71], [-8.03, -7.02, 7.94], [-6.58, -7.43, 8.33], [-5.27, -10.2, 8.49], [-8.71, -4.2, 8.86], [-9.0, -7.41, 9.11], [-5.42, -4.86, 9.55], [-9.83, -2.54, 9.55], [-7.26, -3.06, 9.58], [-5.25, -10.28, 10.01], [-5.6, -6.91, 10.11], [-8.37, -1.38, 10.28], [-5.87, -3.48, 10.07], [-8.9, -10.67, 10.5], [-6.79, -0.23, 10.56], [-5.73, -8.96, 10.68], [-7.19, -6.25, 11.23], [-7.43, -9.72, 11.45], [-5.9, -3.51, 11.62], [-9.63, -6.29, 11.91], [-8.53, -1.79, 12.22], [-8.21, -6.69, 12.29], [-8.18, -8.22, 12.48], [-6.04, -5.25, 12.66], [-5.15, -2.46, 13.09], [-7.54, -10.6, 13.28], [-8.04, -1.04, 13.48], [-7.71, -5.99, 13.58], [-6.63, -1.45, 13.88], [-5.27, -4.16, 14.11], [-8.31, -9.1, 14.27], [-9.07, -1.46, 14.54], [-4.91, -9.93, 15.06], [-9.46, -7.57, 15.16], [-6.83, -8.23, 15.22], [-5.24, -4.24, 15.64], [-5.59, -0.88, 15.65], [-7.87, -6.42, 15.65], [-5.42, -8.59, 15.66], [-8.9, -4.6, 16.08], [-6.27, -5.27, 16.14], [-5.75, -2.9, 16.24], [-7.19, -0.29, 16.76], [-7.42, -3.73, 17.03], [-5.39, -8.67, 17.19], [-9.63, -0.31, 17.42], [-8.02, -6.84, 17.72], [-8.21, -0.71, 17.82], [-8.19, -2.24, 18.02], [-5.51, -10.37, 18.21], [-9.7, -7.56, 18.61], [-7.54, -4.62, 18.8], [-7.52, -6.14, 19.0], [-7.71, -0.01, 19.1], [-6.1, -6.55, 19.4], [-4.75, -9.26, 19.63], [-8.31, -3.12, 19.79], [-8.55, -6.56, 20.06], [-4.91, -3.95, 20.58], [-9.46, -1.59, 20.68], [-6.83, -2.25, 20.74], [-4.72, -9.34, 21.16], [-5.07, -5.98, 21.17], [-7.87, -0.44, 21.17], [-5.42, -2.61, 21.18], [-8.38, -9.7, 21.6], [-5.75, -10.37, 21.66], [-5.23, -8.0, 21.76], [-6.66, -5.39, 22.28], [-6.9, -8.83, 22.55], [-5.39, -2.69, 22.71], [-9.11, -5.41, 22.94], [-8.02, -0.87, 23.24], [-7.69, -5.81, 23.34], [-7.67, -7.34, 23.54], [-5.51, -4.39, 23.74], [-9.68, -1.63, 24.17], [-7.02, -9.72, 24.34], [-7.53, -0.16, 24.53], [-7.19, -5.07, 24.6], [-6.1, -0.56, 24.9], [-9.84, -3.34, 25.23], [-7.8, -8.21, 25.35], [-8.54, -0.62, 25.59], [-9.53, -8.96, 26.06], [-8.96, -6.6, 26.11], [-6.35, -7.3, 26.36], [-9.85, -3.4, 26.78], [-5.11, -0.0, 26.64], [-7.4, -5.45, 26.55], [-4.94, -7.66, 26.86], [-8.43, -3.77, 27.26], [-5.83, -4.43, 27.27], [-5.3, -2.06, 27.35], [-6.12, -10.58, 27.73], [-6.92, -3.0, 28.39], [-4.97, -7.74, 28.4], [-8.6, -10.43, 28.25], [-7.23, -10.88, 28.73], [-7.5, -1.34, 29.31], [-4.94, -9.55, 29.25], [-6.8, -10.02, 29.95], [-3.48, -7.84, 6.76], [-10.14, -8.48, 7.69], [-2.98, -5.51, 7.71], [-2.96, -7.02, 7.94], [-11.65, -7.43, 8.33], [-10.34, -10.2, 8.49], [-3.64, -4.2, 8.86], [-3.93, -7.41, 9.11], [-10.49, -4.86, 9.55], [-4.76, -2.54, 9.55], [-2.19, -3.06, 9.58], [-10.32, -10.28, 10.01], [-10.67, -6.91, 10.11], [-3.3, -1.38, 10.28], [-10.94, -3.48, 10.07], [-13.97, -10.67, 10.5], [-1.72, -0.23, 10.56], [-10.8, -8.96, 10.68], [-12.26, -6.25, 11.23], [-12.5, -9.72, 11.45], [-10.97, -3.51, 11.62], [-4.56, -6.29, 11.91], [-3.46, -1.79, 12.22], [-3.14, -6.69, 12.29], [-13.25, -8.22, 12.48], [-11.11, -5.25, 12.66], [-10.22, -2.46, 13.09], [-12.61, -10.6, 13.28], [-2.97, -1.04, 13.48], [-2.64, -5.99, 13.58], [-1.56, -1.45, 13.88], [-10.34, -4.16, 14.11], [-13.38, -9.1, 14.27], [-4.0, -1.46, 14.54], [-9.98, -9.93, 15.06], [-4.39, -7.57, 15.16], [-11.9, -8.23, 15.22], [-10.31, -4.24, 15.64], [-0.52, -0.88, 15.65], [-2.8, -6.42, 15.65], [-10.49, -8.59, 15.66], [-3.83, -4.6, 16.08], [-11.34, -5.27, 16.14], [-10.82, -2.9, 16.24], [-2.12, -0.29, 16.76], [-2.35, -3.73, 17.03], [-10.46, -8.67, 17.19], [-4.56, -0.31, 17.42], [-2.95, -6.84, 17.72], [-3.14, -0.71, 17.82], [-3.12, -2.24, 18.02], [-10.58, -10.37, 18.21], [-4.63, -7.56, 18.61], [-2.47, -4.62, 18.8], [-12.59, -6.14, 19.0], [-2.64, -0.01, 19.1], [-11.17, -6.55, 19.4], [-9.82, -9.26, 19.63], [-3.24, -3.12, 19.79], [-3.48, -6.56, 20.06], [-9.98, -3.95, 20.58], [-4.39, -1.59, 20.68], [-1.76, -2.25, 20.74], [-9.79, -9.34, 21.16], [-10.14, -5.98, 21.17], [-2.8, -0.44, 21.17], [-10.49, -2.61, 21.18], [-13.45, -9.7, 21.6], [-10.82, -10.37, 21.66], [-10.3, -8.0, 21.76], [-11.73, -5.39, 22.28], [-11.97, -8.83, 22.55], [-10.46, -2.69, 22.71], [-4.04, -5.41, 22.94], [-2.95, -0.87, 23.24], [-2.62, -5.81, 23.34], [-12.74, -7.34, 23.54], [-10.58, -4.39, 23.74], [-4.61, -1.63, 24.17], [-12.14, -9.71, 24.35], [-2.45, -0.17, 24.53], [-2.14, -5.06, 24.6], [-1.02, -0.58, 24.91], [-4.76, -3.34, 25.23], [-12.89, -8.21, 25.37], [-3.48, -0.6, 25.59], [-4.41, -8.99, 26.25], [-3.9, -6.63, 26.34], [-11.42, -7.23, 26.23], [-4.79, -3.39, 26.78], [-10.13, -0.06, 26.7], [-2.31, -5.44, 26.56], [-10.0, -7.6, 26.69], [-3.37, -3.76, 27.27], [-10.91, -4.41, 27.28], [-10.35, -2.05, 27.35], [-11.21, -10.54, 27.77], [-1.86, -2.92, 28.38], [-9.95, -7.63, 28.2], [-13.63, -10.63, 28.44], [-12.19, -10.95, 28.86], [-2.73, -1.29, 29.15], [-9.98, -9.28, 29.12], [-11.75, -10.04, 30.07], [-8.22, -7.99, 41.35], [-6.19, -5.55, 41.0], [-8.7, -6.06, 38.97], [-9.02, -9.15, 38.54], [-6.6, -5.98, 36.55], [-9.56, -7.2, 36.14], [-7.12, -3.99, 34.04], [-7.39, -7.05, 33.65], [-9.87, -7.49, 31.76], [-7.79, -5.2, 31.14], [-5.6, -9.83, 41.35], [-3.57, -7.4, 41.0], [-6.08, -7.91, 38.97], [-6.4, -11.0, 38.54], [-3.97, -7.82, 36.55], [-6.93, -9.05, 36.14], [-4.49, -5.88, 33.95], [-4.9, -8.9, 33.63], [-7.46, -9.41, 31.71], [-5.02, -6.72, 30.27], [-10.85, -6.14, 41.35], [-8.82, -3.71, 41.0], [-11.32, -4.21, 38.97], [-11.64, -7.3, 38.54], [-9.22, -4.13, 36.55], [-12.18, -5.36, 36.14], [-9.74, -2.23, 34.15], [-10.06, -5.24, 33.7], [-2.37, -5.63, 31.45], [-10.44, -3.4, 31.28], [-5.95, -2.45, 41.35], [-3.92, -0.02, 41.0], [-6.43, -0.52, 38.97], [-6.75, -3.61, 38.54], [-4.32, -0.44, 36.55], [-7.28, -1.67, 36.14], [-9.38, -9.53, 34.23], [-5.17, -1.6, 33.6], [-7.66, -2.05, 31.4], [-10.39, -10.55, 31.67], [-3.33, -4.29, 41.35], [-1.3, -1.86, 41.0], [-3.81, -2.37, 38.97], [-4.13, -5.46, 38.54], [-1.7, -2.28, 36.55], [-4.66, -3.51, 36.14], [-2.28, -0.35, 34.06], [-2.53, -3.45, 33.68], [-5.07, -3.95, 31.54], [-2.96, -1.7, 31.17], [-8.57, -0.6, 41.35], [-11.09, -9.25, 41.0], [-13.6, -9.75, 38.97], [-9.37, -1.77, 38.54], [-11.49, -9.67, 36.55], [-14.45, -10.9, 36.14], [-12.02, -7.72, 34.05], [-12.41, -10.85, 33.78], [-0.14, -0.31, 31.93], [-12.93, -8.77, 31.33]], "largest_force_eV_per_A": 0.062}, "run_times": ["structure search with the learned potential PET-MAD and D3 (268 atoms): 580 s on 16 vCPUs (Intel Xeon).", "r²SCAN+rVV10 potentials and edges of a bulk crystal in our DFT code (26 atoms): 7 s on 16 vCPUs (AMD EPYC).", "HSE06 band edges of a bulk crystal in our DFT code (26 atoms): 28 s on 16 vCPUs (Intel Xeon).", "r²SCAN+rVV10 relaxation of a slab in our DFT code, 3 runs (60 to 268 atoms): 42 to 1,033 s each on 16 vCPUs (AMD EPYC).", "r²SCAN+rVV10 single point of a slab in our DFT code (268 atoms): 321 s on 60 vCPUs (AMD EPYC).", "r²SCAN+rVV10 single point of a slab in our DFT code, 2 runs (60 to 208 atoms): 61 to 411 s each on 16 vCPUs (AMD EPYC)."]}